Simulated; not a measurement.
{"formula": "Rb2PdTe3O12", "space_group": "R-3m", "property": "effective masses", "method": {"name": "r²SCAN without spin–orbit coupling or phonons, as the bare bands' conductivity masses, averaged over each edge's carriers at 300 K", "program": "The DFT code and BoltzTraP2 26.3.1"}, "notes": ["A carrier's mass is the harmonic mean over directions.", "The distance to the next band is the least at one k-point, among the states within 0.1 eV of the edge.", "Spin–orbit coupling on its heavy atoms can change the masses markedly.", "Coordinates of k are in the reciprocal axes of the conventional cell.", "The remaining notes are on the crystal's structure and ground state.", "In our tests on compounds of Rh, Ir, Pd, Pt or Au with oxygen or a halogen, the gap in r²SCAN was typically 30 to 50% narrower than HSE06's, which may itself be too wide."], "caution": "Some of these results are doubtful; see the notes after them.", "values": {"electron_mass_mₑ": 1.4, "electron_masses_by_direction_mₑ": {"in the ab plane": 1.1, "along c": 2.3}, "electron_density_of_states_mass_mₑ": 4.7, "effective_density_of_conduction_states_at_300_K_per_cm3": 2.6e+20, "conduction_bottom_at": "near k = (0.38, 0, 0.96)", "distance_to_the_next_conduction_band_eV": 0.35, "hole_mass_mₑ": 3.6, "hole_masses_by_direction_mₑ": {"in the ab plane": 5.0, "along c": 2.3}, "hole_density_of_states_mass_mₑ": 8.2, "effective_density_of_valence_states_at_300_K_per_cm3": 5.8e+20, "valence_top_at": "Γ", "distance_to_the_next_valence_band_eV": 0.0}, "structure": {"cell": {"a": 7.22, "c": 17.146}, "sites": [["Rb", "6c", 0, 0, 0.3738], ["Pd", "3a", 0, 0, 0], ["Te", "9d", 0.5, 0, 0.5], ["O", "18h", 0.1309, 0.8691, 0.19], ["O", "18h", 0.137, 0.863, 0.9412]], "relaxed_in": "r²SCAN", "starting_structure": "a guess, made by putting other elements into another crystal's structure, and relaxing or resizing it with learned potentials"}, "ground_state": {"method": "r²SCAN", "program": "dft", "energy_above_hull_meV_per_atom": 0, "magnetic_order": "none"}, "notes_on_the_results": {"notes": ["Two bands meet at the valence top, to within 5 meV.", "The gap of these bands, 1.67 eV, is well under HSE06's with spin–orbit coupling, 2.93, so their edges may be other states than the real ones, or have other shapes."], "on_the_method": {"known_error": "We have no test on bands as narrow as its holes', whose masses depend strongly on the functional, and whose real carriers often hop as small polarons."}}, "run_times": {"this_property": ["r²SCAN single point with band energies, 2 runs (18 atoms, 50 k-points): 14 s (bands at 1 k-point) and 25 s (bands at 32 k-points) on 4 vCPUs (Intel Xeon).", "r²SCAN single point with band energies, 4 runs (18 atoms, 50 k-points): from 24 s (bands at 257 k-points) to 89 s (bands at 320 k-points) on 16 vCPUs (Intel Xeon), summing to 3.2 min.", "BoltzTraP2, band interpolation and Boltzmann transport (18 atoms, 4 bands, 446 irreducible k-points): 5 s on 4 vCPUs (Intel Xeon).", "Together these used 54 vCPU-minutes."]}}